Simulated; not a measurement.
{"formula": "Fr3NaCl4", "space_group": "Amm2", "property": "orbital make-up of the electronic states", "method": {"name": "r²SCAN+rVV10, with Löwdin's projections of the states", "program": "our DFT code", "known_error": "In our tests on 61 crystals, our DFT code and VASP agreed within 0.05 eV on a centre and 1 point on a share nine times in ten, but another choice of orbitals often changes a share by 10 to 60% of itself, and typically moves a centre by 0.1 eV, or by 0.3 for an early metal's d and 0.7 for a metal's p."}, "notes": ["Our DFT code projects the states on free atoms' orbitals, made orthogonal by Löwdin's method, and our own script averages over energy, so counts and shares are approximate.", "A shell's centre is the mean energy of the middle 80% of its filled states, over all its element's atoms, and its marks are the means around their 10% and 90% points. Its count includes its share of the bonds, so a formally empty shell has one too.", "Energies are from the valence-band top, and states are counted down to −17 eV. A shell may have gaps between its marks, so its centre is a mean and needn't be a level. Weight in a distant band can pull a mark far out, and the centre too.", "The shares of the highest filled and the lowest empty state are means over any states that are degenerate with them. Those within 0.3 eV can differ, since a flatter band nearby can outweigh that state.", "The values leave out spin–orbit coupling.", "The remaining notes are on the crystal's structure and ground state.", "Nearly all the compounds of Fr from which the hull is built are copies of like elements' compounds, so a missing competing phase is likelier than usual.", "The gap of a halide in r²SCAN+rVV10 is typically 25 to 35% too narrow, by our tests.", "With spin–orbit coupling a gap in r²SCAN+rVV10 is usually too narrow, so it needn't be nearer the real one than the gap without."], "caution": "Some of these results are doubtful; see the notes after them.", "values": {"filled_shells": {"Cl 3p": {"electrons_per_atom": 5.8, "centre_eV": -0.47, "lower_mark_eV": -1.0, "upper_mark_eV": -0.1}}, "shares_within_0.3_eV_of_the_valence_band_top_percent": {"Cl 3p": 96, "the rest": 4}, "shares_within_0.3_eV_of_the_conduction_band_bottom_percent": {"Cl 3p": 2, "the rest": 98}, "shares_of_the_highest_filled_state_percent": {"Cl 3p": 97, "the rest": 3}, "shares_of_the_lowest_empty_state_percent": {"the rest": 100}}, "structure": {"cell": {"a": 10.777, "b": 4.334, "c": 12.833}, "sites": [["Fr", "2a", 0, 0, 0], ["Fr", "4c", 0.2606, 0, 0.231], ["Na", "2b", 0.5, 0, 0.452], ["Cl", "2a", 0, 0, 0.73], ["Cl", "2b", 0.5, 0, 0.8205], ["Cl", "4c", 0.2643, 0, 0.5114]], "relaxed_in": "r²SCAN+rVV10", "starting_structure": "a guess, made by putting other elements into another crystal's structure, with its cell estimated from like compounds, by learned potentials and a fit to DFT's volumes"}, "ground_state": {"method": "r²SCAN+rVV10", "program": "our DFT code", "energy_above_hull_meV_per_atom": 79, "magnetic_order": "none"}, "notes_on_the_results": {"notes": ["The rest of the states lies in shells that aren't named, such as most elements' outer s, or in no orbital, as between the atoms. At the conduction-band bottom it is so large that the named shells are a poor description. Most metals' empty p shells aren't projected on, so their neighbours' counts and shares take in part of that weight."]}, "run_times": {"this_property": ["Our DFT code, r²SCAN+rVV10 single point with density of states (8 atoms, 108 k-points, 1,176-point k-mesh for the density of states): 48 s on 16 vCPUs (Intel Xeon)."]}}